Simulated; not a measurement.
{"property": "segregation of a dopant, solute or vacancy to a planar fault", "host": "SiC", "host_structure": "4H", "fault": "quadruple Shockley stacking fault (4,4) on (0 0 0 1)", "guest": "Ge on a site of C, neutral", "series": ["Guests on sites of C at the quadruple Shockley stacking fault (4,4) on (0 0 0 1) in 4H-SiC"], "definition": "A segregation energy is that of the cell with the guest at a site, less that with it at the reference, 13.5 Å from the fault's middle. A negative one means that the fault binds the guest. The fault's numbers are Zhdanov's, counted towards the Si face. The record is for this charge alone, which needn't be the stable one. The perfect crystal has two unlike sites, and the reference is the lower, which is cubic. Far from the fault the hexagonal one lies 0.012 eV higher in r²SCAN, and that much of such a site's energy isn't the fault's doing.", "method": "r²SCAN in VASP 6.6.1, with plane waves and PAW, in a fixed periodic cell of 288 sites, in which the faults lie 30 Å apart and the guest 10.7 Å from its images. The learned potential PET-MAD, which knows no charge, relaxed 24 starts, with the guest or its neighbours pushed off each site. r²SCAN relaxed every atom, from each ideal site, shaken and without symmetry. It took the PAW files C, Si and Ge_d, and our own optimiser moved the atoms. Any Bader charges are critic2's, on VASP's grid, and any moments are within the PAW spheres. The plane waves had a cutoff of 500 eV, with Gaussian smearing of 0.01 eV, and energies are taken to zero width. The k-mesh was 2×2×1, shifted off Γ. Each final structure was run with and without spin, unless it had closed shells and a gap of over 0.4 eV, and the lower state kept. HSE06 and PBEsol repeated the main sites as single points on r²SCAN's structures, at 500 and 500 eV. The structures were scaled by 1.001 for PBEsol, which brings the pure host to that functional's own volume. HSE06 began from r²SCAN's spin, at the one k-point (¼, ¼, ¼) and with a coarser grid for the orbitals, and its energies add r²SCAN's change from those to its own mesh and grid. There is no spin–orbit coupling, and no vibration or temperature. Neighbours are listed out to 2.30 Å, or to 1.22 times the nearest one's distance if that is more. The clean fault's and the perfect crystal's values are from smaller cells, with their own meshes and cutoffs.", "known_errors": "No segregation energy has been checked against a measurement. Wider or longer cells moved ten guests' energies by 0.003 eV (3%) on average, and at most by 0.019. A search with about three times the starts, and harder shakes, changed one of 32 cases drawn at random by over 0.01 eV: an interstitial H, by 0.08. None of those guests had a lone pair. Any checks and tests that are quoted were made in another program, our DFT code, on like cells. On 33 cases in semiconductors, the two programs' segregation energies differed on average by 0.005 eV (2%) in r²SCAN and 0.004 (2%) in HSE06, and at most by 0.04 of 1.5 eV.", "segregation_energy_on_the_site_nearest_the_fault's_middle_eV": {"r2SCAN": 0.001, "HSE06": 0.001, "PBEsol": -0.003}, "agreement": "Every method is within 0.01 of zero.", "sites": [{"height_ang": 0.95, "segregation_energy_eV": {"r2SCAN": 0.001, "HSE06": 0.001, "PBEsol": -0.003}, "r2SCAN": {"without_the_guest": {"stacking": "hexagonal", "neighbours_ang": "3 Si at 1.883, 1 Si at 1.893"}, "neighbours_ang": "3 Si at 2.159, 1 Si at 2.178", "move_off_the_site_ang": 0.0, "bader_charge_e": -1.9, "gap_on_a_mesh_that_misses_the_band_edges_eV": 2.09}}, {"height_ang": -1.58, "segregation_energy_eV": {"r2SCAN": 0.008, "HSE06": 0.009, "PBEsol": 0.009}, "r2SCAN": {"without_the_guest": {"stacking": "cubic", "neighbours_ang": "4 Si at 1.885"}, "neighbours_ang": "4 Si at 2.163", "move_off_the_site_ang": 0.02, "bader_charge_e": -1.9, "gap_on_a_mesh_that_misses_the_band_edges_eV": 2.12}}, {"height_ang": 3.46, "segregation_energy_eV": {"r2SCAN": 0.016}, "r2SCAN": {"without_the_guest": {"stacking": "cubic", "neighbours_ang": "4 Si at 1.884"}, "neighbours_ang": "3 Si at 2.160, 1 Si at 2.167", "move_off_the_site_ang": 0.01, "bader_charge_e": -1.9, "gap_on_a_mesh_that_misses_the_band_edges_eV": 2.08}}, {"height_ang": -4.09, "segregation_energy_eV": {"r2SCAN": 0.032}, "r2SCAN": {"without_the_guest": {"stacking": "cubic", "neighbours_ang": "3 Si at 1.883, 1 Si at 1.888"}, "neighbours_ang": "3 Si at 2.159, 1 Si at 2.165", "move_off_the_site_ang": 0.01, "bader_charge_e": -1.9, "gap_on_a_mesh_that_misses_the_band_edges_eV": 2.08}}, {"height_ang": 13.52, "role": "the reference", "stands_at_eV": 0.0, "r2SCAN": {"without_the_guest": {"stacking": "cubic", "neighbours_ang": "4 Si at 1.885"}, "neighbours_ang": "4 Si at 2.163", "move_off_the_site_ang": 0.02, "bader_charge_e": -1.9, "gap_on_a_mesh_that_misses_the_band_edges_eV": 2.12}}, {"height_ang": -14.15, "segregation_energy_eV": {"r2SCAN": 0.012}, "r2SCAN": {"without_the_guest": {"stacking": "hexagonal", "neighbours_ang": "3 Si at 1.883, 1 Si at 1.892"}, "neighbours_ang": "3 Si at 2.159, 1 Si at 2.176", "move_off_the_site_ang": 0.0, "bader_charge_e": -1.9, "gap_on_a_mesh_that_misses_the_band_edges_eV": 2.11}}], "relaxation_volume_at_the_reference_from_the_cell's_pressure_r2SCAN_ang3": 16.5, "clean_fault_r2SCAN": {"energy_mJ_per_m2": -4.2, "expansion_along_the_normal_ang": -0.015, "volume_for_each_site_ang3": 10.31}, "perfect_crystal_r2SCAN": {"space_group": "P6_3mc (186)", "unstrained_cell_to_which_the_indices_refer": {"a_ang": 3.076, "b_ang": 3.076, "c_ang": 10.071, "alpha": 90.0, "beta": 90.0, "gamma": 120.0}, "bulk_modulus_at_fixed_shape_and_sites_GPa": 228, "unstrained_gap_on_its_own_denser_mesh_eV": 2.61}, "structures_r2SCAN": {"about": "The atoms are those nearest the guest, in Å from it, with z along the fault's normal.", "cell_ang": [[9.228, -5.328, 0.0], [0.0, 10.655, 0.0], [0.0, 0.0, 30.199]], "at_a_height_of_0.95_ang": ["Ge 0.000 0.000 0.000", "Si -1.760 -1.016 0.730", "Si 0.000 2.032 0.730", "Si 1.760 -1.016 0.729", "Si 0.000 0.000 -2.178", "C -3.151 -0.010 0.000", "C -1.567 2.734 0.000", "C 1.568 2.734 0.000", "C 3.152 -0.010 0.000", "C -1.584 -2.725 0.000", "C 1.584 -2.724 0.000", "C -1.580 -0.912 2.592", "C 0.000 1.825 2.592", "C 1.581 -0.912 2.592", "C -1.576 -0.911 -2.607", "C 0.000 1.820 -2.607", "C 1.577 -0.910 -2.607"], "at_the_reference": ["Ge 0.000 0.000 0.000", "Si 0.000 0.001 -2.163", "Si -1.757 1.015 0.749", "Si 0.000 -2.029 0.749", "Si 1.757 1.015 0.748", "C -1.579 -0.911 -2.566", "C 1.578 -0.911 -2.566", "C 0.000 1.823 -2.566", "C 3.152 0.002 0.025", "C -1.574 -2.730 0.025", "C 1.575 -2.730 0.025", "C -3.152 0.002 0.025", "C -1.577 2.729 0.025", "C 1.578 2.729 0.025", "Si 0.000 0.000 3.161", "C -1.580 0.913 2.616", "C 0.000 -1.824 2.616", "C 1.581 0.913 2.616"]}, "run_times": ["r²SCAN relaxation of the perfect crystal, in VASP (8 atoms): 614 s on 16 vCPUs (AMD EPYC).", "r²SCAN relaxation of a fault, with single points of it and of the perfect crystal, in VASP (24 atoms): 314 s on 32 vCPUs (AMD EPYC).", "a search of a guest's sites and forms on the learned potential PET-MAD (288 atoms): 274 s on 16 vCPUs (AMD EPYC).", "r²SCAN runs of the wide cell without a guest, in VASP, 2 runs (288 atoms): 851 to 7,071 s each on 32 vCPUs (AMD EPYC).", "r²SCAN relaxation and single point of a guest at one site, in VASP, 6 runs (288 atoms): 4,115 to 5,598 s each on 32 vCPUs (AMD EPYC, Intel Xeon).", "HSE06 single points on r²SCAN's structures, in VASP, 3 runs (288 atoms): 2,240 to 3,704 s each on 32 vCPUs (AMD EPYC).", "PBEsol search for the perfect crystal's volume, in VASP (8 atoms): 41 s on 16 vCPUs (AMD EPYC).", "PBEsol single points on r²SCAN's structures, in VASP, 3 runs (288 atoms): 495 to 555 s each on 32 vCPUs (AMD EPYC)."]}